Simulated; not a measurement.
{"material": "Pm-3m ScRh₃(111) on P4₂/m La₂Pd₂O₅(110)", "family": "metals on semiconductors and insulators", "design": {"substrate": "La2Pd2O5", "film": "ScRh3", "fit": 1}, "method": "One abrupt interface between two stoichiometric slabs in vacuum, at 0 K, with the film strained to the substrate. Indices are on the axes of each space group's standard setting. Each crystal was relaxed beforehand in r²SCAN+rVV10 in VASP. The learned potential PET-MAD ranked its faces and endings, and with D3 chose the arrangement, and but for magnetic metals and some other magnets set the film's thinning and inner displacements and each slab's far face, which DFT holds as they are. r²SCAN+rVV10 in our DFT code (PAW, 480 eV, dipole correction) relaxed up to 6 Å on each side of the interface, and the same atoms of each slab alone, for up to three pairs of endings. The values are those of the pair with the highest work of separation less the cost of its two cuts, which is the potential's less what the bare slabs gain in DFT. Band edges are those of the unstrained bulk crystals in HSE06, plus any spin–orbit shift from r²SCAN in VASP, lined up by the atoms' potentials in each slab's middle, and followed to the interface along any field there.", "check_against_measurements": {"summary": "The barriers were compared with published measurements on 249 pairs, whatever face was measured and with a pair's two barriers related by its measured gap, and were 0.45 eV off for electrons and 0.53 for holes (root mean square), with the largest misses on wide gaps. Their differences between two substrates under one metal beat predicting none, though for electrons only narrowly without the gaps of over 5 eV, but those between two metals on one substrate didn't: they were 0.44 eV off against 0.38, though 70% of those measured at 0.2 eV or more had the right sign. The works were compared with those of 62 pairs, mostly from liquid drops on ceramics or glass and then raised by 28% (the median by which the solid metals' calculated surface energies exceed their liquids' measured surface tensions), and were 0.76 J/m² too high on average, most of all on nitrides, SiC and diamond, and their differences were worse than predicting none (1.04 against 0.54 J/m²). The dipole is unchecked. Where two metals' barriers were calculated to differ by 0.65 eV or more, the measured difference was typically a third of that, so a ranking of metals is the calculation's, and may not hold in real contacts. The 25 electron barriers that were calculated at 0.6 eV or less, with 1.5 eV or more for holes, were 0.5 eV too low on average. About a fifth of the library was added after this comparison: most of its magnets, ordered alloys and semimetals, every crystal of over 24 atoms, and those with Pr, Nd or a noble gas. Eleven electron barriers with those metals, seven of them Cr's, were then 0.77 eV off, or 0.43 without Cr on BN, which was 2.2 eV too low. Three more were stopped unfinished.", "properties": {"electron barrier": {"bar": "missed, with an error in a change of substrate of 0.63 eV, against a bar of 0.40 and 1.31 for predicting no change", "least_change_taken_as_resolved": "0.65 eV"}, "hole barrier": {"bar": "missed, with an error in a change of substrate of 0.80 eV, against a bar of 0.40 and 1.71 for predicting no change", "least_change_taken_as_resolved": "0.8 eV"}}, "failed": {"a barrier's change between two metals on one substrate": "an error of 0.44 eV, against a bar of 0.40 and 0.38 for predicting no change", "work of separation": "an error in a change of 1.04 J/m², against a bar of 0.45 and 0.54 for predicting no change"}}, "known_limit": "Against measurements of liquid metals on crystals with a gap, this method's works of separation did worse than predicting no change. They are those of ideal, clean faces, and can be many times the measured ones, above all on diamond, SiC and nitrides.", "warnings": ["Nothing tests how far the two crystals would react in time, or whether this interface could be grown. Other faces, endings or oxygen contents can give very different values."], "caution": "Some of these results are doubtful; see the notes after them.", "substrate": {"formula": "La2Pd2O5", "space_group": "P4_2/m", "lattice_lengths_A": [6.678, 6.678, 5.611], "face": "(110)", "cells_in_the_ending": 1, "outer_planes_before_relaxing": "La, O₂ at 1.1 Å, Pd at 1.6 Å, LaO₂ at 2.1 Å", "on_the_relaxed_bare_face": "each element's outermost atom lies at a depth of 0.0 Å for La, 0.6 Å for O and 1.1 Å for Pd", "hse06_gap_eV": 2.86, "r2scan_rvv10_gap_without_spin_orbit_coupling_eV": 1.48, "spin_orbit_coupling_included": true, "bare_ionisation_energy_eV": 2.98, "bare_electron_affinity_eV": 0.12}, "film": {"formula": "ScRh3", "space_group": "Pm-3m", "lattice_lengths_A": [3.891, 3.891, 3.891], "face": "(111)", "cells_in_the_ending": 1, "outer_planes_before_relaxing": "ScRh₃, ScRh₃ at 2.2 Å", "on_the_relaxed_bare_face": "each element's outermost atom lies at a depth of 0.0 Å for Sc and 0.1 Å for Rh", "note": "The lattice lengths are the unstrained crystal's, and the bare levels the strained film's.", "bare_work_function_eV": 4.33}, "fit": "2 cells of ScRh₃(111) on 1 of La₂Pd₂O₅(110), with [10-1] along [001], in 53.0 Å² and 138 atoms; the film is strained by +2.0% and −0.9% in the plane and −0.2% along its normal", "values": {"electron_barrier_eV": 0.65, "hole_barrier_eV": 2.21, "work_of_separation_J_per_m2": 2.06, "shortest_distance_across_A": 2.14, "interface_dipole_eV": 3.55}, "standard_errors": {"work_of_separation_J_per_m2": 0.03, "electron_barrier_eV": 0.2, "hole_barrier_eV": 0.2, "interface_dipole_eV": 0.94}, "definitions": {"electron_barrier_eV": "The substrate's conduction edge less the Fermi level.", "hole_barrier_eV": "The Fermi level less the substrate's valence edge.", "work_of_separation_J_per_m2": "The energy to part the interface into two relaxed slabs, with the film still strained.", "shortest_distance_across_A": "The shortest distance between an atom of the substrate and one of the film.", "interface_dipole_eV": "How far joining raises the film's levels against the substrate's, from where a common vacuum level puts them.", "standard_errors": "Rough allowances for tied endings, a field in a slab, charge in r²SCAN's bands or a semimetal's gap on the k-mesh. They aren't statistical, and leave out the method's own error."}, "search": ["the learned potential PET-MAD, with D3's dispersion, relaxed 32 placings of 2 pairs of endings, and has a work of separation of 2.19 J/m² for this one", "La₂Pd₂O₅ ends, before relaxing and in one cell of its face, in La, O₂ at 1.1 Å, Pd at 1.6 Å, LaO₂ at 2.1 Å", "ScRh₃ ends, before relaxing and in one cell of its face, in ScRh₃, ScRh₃ at 2.2 Å"], "other_endings": ["in the same DFT with La₂Pd₂O₅ ending in LaO₂, Pd at 0.5 Å, LaO₂ at 1.0 Å, Pd at 1.4 Å, which ranks 0.06 J/m² behind: electron barrier 0.62 eV, hole barrier 2.24 eV, dipole +1.71 eV and work of separation 2.00 J/m², with a bare ionisation energy of 4.85 eV for La₂Pd₂O₅ and Sc–O nearest across (its joined cell's furthest atom, of Sc, moved 1.36 Å; less sure, for charge in r²SCAN's own bands and a rearranged joined cell)", "another pair of endings ties with the first, in this ranking or in the potential's alone, so its values could have come first"], "bonding": "shortest distance across 2.14 Å (Sc–O, the film's atom first); contacts within 1.17 times their covalent radii and 0.7 Å of both atoms' shortest: Sc–O 7.5 per nm² at 2.14–2.28 Å, Rh–O 3.8 per nm² at 2.14 Å, Rh–Pd 1.9 per nm² at 2.67 Å, Rh–La 5.7 per nm² at 2.76–2.98 Å, Sc–La 1.9 per nm² at 3.67 Å", "structure": {"cell_A": [[5.611, 0.0, 0.0], [0.0, 9.444, 0.0], [0.0, 0.0, 50.4]], "symbols": "La O O Pd O O La Pd O O Pd La O O Pd La O O O O La Pd O O La Pd O O Pd La O O Pd La O O O O La Pd O O La Pd O O Pd La O O Pd La O O O O La Pd O O La Pd O O Pd La O O Pd La O O O O La Pd O O La Pd O O Pd La O O Pd O O La Sc Rh Rh Rh Sc Rh Rh Rh Sc Rh Rh Rh Sc Rh Rh Rh Sc Rh Rh Rh Sc Rh Rh Rh Sc Rh Rh Rh Sc Rh Rh Rh Sc Rh Rh Rh Sc Rh Rh Rh Sc Rh Rh Rh Sc Rh Rh Rh", "substrate_atoms": 90, "positions_from_the_learned_potential_A": [[5.61, 5.4, 6.98], [1.38, 3.66, 7.59], [4.24, 3.66, 7.59], [2.81, 5.02, 8.08], [4.23, 6.42, 8.48], [1.39, 6.42, 8.49], [2.8, 1.71, 8.82], [0.0, 3.33, 9.08], [4.15, 0.07, 9.5], [1.46, 0.06, 9.5], [5.61, 6.05, 9.97], [2.81, 7.79, 10.14], [1.37, 2.89, 10.48], [4.24, 2.89, 10.48], [2.8, 4.3, 10.85], [0.0, 0.68, 11.15], [4.18, 5.71, 11.35], [1.43, 5.71, 11.35], [1.45, 8.47, 12.35], [4.16, 8.47, 12.35], [5.61, 3.95, 12.47], [2.81, 0.45, 12.85], [4.25, 1.86, 13.23], [1.36, 1.86, 13.23], [2.81, 6.47, 13.46], [0.0, 8.09, 13.74], [4.21, 4.72, 14.2], [1.4, 4.72, 14.2], [0.0, 1.35, 14.65], [2.81, 2.97, 14.94], [1.36, 7.58, 15.16], [4.25, 7.58, 15.16], [2.81, 8.99, 15.55], [0.0, 5.46, 15.95], [4.17, 0.97, 16.06], [1.45, 0.97, 16.06], [1.45, 3.76, 17.06], [4.17, 3.76, 17.06], [0.0, 8.7, 17.17], [2.81, 5.18, 17.57], [4.25, 6.58, 17.95], [1.36, 6.58, 17.95], [2.81, 1.75, 18.18], [0.0, 3.37, 18.47], [4.21, 0.0, 18.92], [1.4, 0.0, 18.92], [0.0, 6.07, 19.37], [2.81, 7.7, 19.66], [1.36, 2.86, 19.89], [4.25, 2.86, 19.89], [2.81, 4.27, 20.27], [0.0, 0.74, 20.67], [4.17, 5.69, 20.78], [1.45, 5.69, 20.78], [1.45, 8.48, 21.78], [4.17, 8.48, 21.78], [0.0, 3.98, 21.89], [2.81, 0.45, 22.29], [4.25, 1.86, 22.68], [1.36, 1.86, 22.68], [2.81, 6.47, 22.9], [0.0, 8.09, 23.19], [4.21, 4.72, 23.64], [1.4, 4.72, 23.64], [0.0, 1.35, 24.09], [2.81, 2.97, 24.38], [1.36, 7.58, 24.61], [4.25, 7.58, 24.61], [2.81, 8.99, 24.99], [5.61, 5.44, 25.37], [4.16, 0.97, 25.52], [1.45, 0.97, 25.52], [1.45, 3.71, 26.51], [4.16, 3.72, 26.51], [0.0, 8.7, 26.55], [2.8, 5.15, 26.98], [4.22, 6.6, 27.33], [1.39, 6.59, 27.33], [2.81, 1.74, 27.6], [5.61, 3.37, 27.93], [4.17, 9.39, 28.38], [1.45, 9.39, 28.38], [0.0, 6.14, 28.74], [2.81, 7.56, 29.04], [1.29, 2.94, 29.47], [4.32, 2.94, 29.47], [2.8, 4.29, 29.77], [4.28, 5.68, 30.22], [1.33, 5.68, 30.22], [0.0, 0.83, 29.96], [2.83, 5.57, 43.42], [4.23, 7.93, 43.34], [0.02, 5.57, 43.34], [1.41, 7.92, 43.34], [0.01, 7.16, 41.15], [4.21, 4.81, 41.19], [2.82, 7.16, 41.19], [1.44, 4.82, 41.19], [0.02, 4.05, 38.95], [1.42, 6.41, 38.95], [2.82, 4.05, 38.95], [4.22, 6.41, 38.95], [2.82, 5.64, 36.66], [4.23, 8.0, 36.71], [0.02, 5.66, 36.7], [1.42, 8.0, 36.71], [0.02, 7.24, 34.47], [4.3, 4.85, 34.4], [2.82, 7.22, 34.41], [1.35, 4.85, 34.4], [0.0, 4.15, 30.9], [1.44, 6.42, 32.22], [2.82, 4.08, 32.4], [4.19, 6.42, 32.21], [0.02, 0.85, 43.42], [1.43, 3.21, 43.34], [2.82, 0.85, 43.34], [4.22, 3.2, 43.34], [2.82, 2.44, 41.15], [1.4, 0.09, 41.19], [0.01, 2.44, 41.19], [4.24, 0.09, 41.19], [2.82, 8.77, 38.95], [4.22, 1.69, 38.95], [0.01, 8.77, 38.95], [1.42, 1.69, 38.95], [0.02, 0.94, 36.73], [1.42, 3.3, 36.73], [2.82, 0.91, 36.74], [4.23, 3.3, 36.73], [2.82, 2.5, 34.61], [1.42, 0.15, 34.51], [0.02, 2.56, 34.5], [4.22, 0.15, 34.52], [2.82, 8.89, 32.38], [4.23, 1.86, 32.41], [0.02, 8.77, 32.31], [1.4, 1.86, 32.41]], "relaxed_positions_A": [[5.61, 5.4, 6.98], [1.38, 3.66, 7.59], [4.24, 3.66, 7.59], [2.81, 5.02, 8.08], [4.23, 6.42, 8.48], [1.39, 6.42, 8.49], [2.8, 1.71, 8.82], [0.0, 3.33, 9.08], [4.15, 0.07, 9.5], [1.46, 0.06, 9.5], [5.61, 6.05, 9.97], [2.81, 7.79, 10.14], [1.37, 2.89, 10.48], [4.24, 2.89, 10.48], [2.8, 4.3, 10.85], [0.0, 0.68, 11.15], [4.18, 5.71, 11.35], [1.43, 5.71, 11.35], [1.45, 8.47, 12.35], [4.16, 8.47, 12.35], [5.61, 3.95, 12.47], [2.81, 0.45, 12.85], [4.25, 1.86, 13.23], [1.36, 1.86, 13.23], [2.81, 6.47, 13.46], [0.0, 8.09, 13.74], [4.21, 4.72, 14.2], [1.4, 4.72, 14.2], [0.0, 1.35, 14.65], [2.81, 2.97, 14.94], [1.36, 7.58, 15.16], [4.25, 7.58, 15.16], [2.81, 8.99, 15.55], [0.0, 5.46, 15.95], [4.17, 0.97, 16.06], [1.45, 0.97, 16.06], [1.45, 3.76, 17.06], [4.17, 3.76, 17.06], [0.0, 8.7, 17.17], [2.81, 5.18, 17.57], [4.25, 6.58, 17.95], [1.36, 6.58, 17.95], [2.81, 1.75, 18.18], [0.0, 3.37, 18.47], [4.21, 0.0, 18.92], [1.4, 0.0, 18.92], [0.0, 6.07, 19.37], [2.81, 7.7, 19.66], [1.36, 2.86, 19.89], [4.25, 2.86, 19.89], [2.81, 4.27, 20.27], [0.0, 0.74, 20.67], [4.17, 5.69, 20.78], [1.45, 5.69, 20.78], [1.45, 8.48, 21.78], [4.17, 8.48, 21.78], [0.0, 3.98, 21.89], [2.81, 0.45, 22.29], [4.25, 1.86, 22.68], [1.36, 1.86, 22.68], [2.81, 6.47, 22.9], [0.0, 8.09, 23.19], [4.21, 4.72, 23.64], [1.4, 4.72, 23.64], [0.0, 1.35, 24.09], [2.81, 2.97, 24.38], [1.36, 7.58, 24.61], [4.25, 7.58, 24.61], [2.81, 8.99, 24.99], [5.61, 5.44, 25.38], [4.16, 0.96, 25.52], [1.45, 0.96, 25.52], [1.46, 3.71, 26.49], [4.15, 3.71, 26.49], [0.0, 8.69, 26.59], [2.81, 5.15, 26.96], [4.22, 6.6, 27.31], [1.39, 6.6, 27.31], [2.81, 1.75, 27.64], [5.61, 3.36, 27.91], [4.18, 9.39, 28.4], [1.44, 9.39, 28.4], [0.0, 6.11, 28.74], [2.81, 7.54, 29.04], [1.29, 2.92, 29.45], [4.32, 2.92, 29.45], [2.81, 4.28, 29.79], [4.29, 5.68, 30.23], [1.33, 5.67, 30.23], [0.0, 0.85, 30.0], [2.82, 5.6, 43.44], [4.23, 7.95, 43.36], [0.02, 5.6, 43.36], [1.41, 7.95, 43.36], [0.01, 7.19, 41.18], [4.2, 4.84, 41.21], [2.82, 7.18, 41.21], [1.43, 4.84, 41.21], [0.01, 4.07, 38.98], [1.41, 6.43, 38.98], [2.82, 4.07, 38.98], [4.22, 6.43, 38.98], [2.82, 5.65, 36.69], [4.23, 8.02, 36.73], [0.01, 5.71, 36.72], [1.4, 8.02, 36.73], [0.01, 7.27, 34.47], [4.31, 4.89, 34.45], [2.82, 7.24, 34.48], [1.32, 4.89, 34.45], [0.0, 4.14, 30.89], [1.46, 6.44, 32.23], [2.82, 4.13, 32.46], [4.17, 6.44, 32.23], [0.02, 0.87, 43.44], [1.42, 3.23, 43.36], [2.82, 0.87, 43.36], [4.21, 3.23, 43.36], [2.82, 2.47, 41.18], [1.4, 0.12, 41.21], [0.01, 2.46, 41.21], [4.24, 0.12, 41.21], [2.82, 8.79, 38.98], [4.22, 1.71, 38.98], [0.01, 8.79, 38.98], [1.42, 1.71, 38.98], [0.01, 0.96, 36.74], [1.41, 3.32, 36.74], [2.82, 0.94, 36.76], [4.23, 3.32, 36.74], [2.82, 2.52, 34.61], [1.4, 0.18, 34.54], [0.01, 2.61, 34.46], [4.23, 0.18, 34.54], [2.82, 8.88, 32.46], [4.18, 1.88, 32.39], [0.01, 8.78, 32.31], [1.45, 1.88, 32.39]], "largest_force_eV_per_A": 0.031}, "notes_on_the_results": {"warnings": ["The Fermi level has reached r²SCAN's own conduction band, whose carriers hold it back, so the barriers are less sure. The edges are read just behind the relaxed atoms.", "The joined cell has rearranged, moving an atom of La in La₂Pd₂O₅ by 3.4 Å and an atom of Sc in ScRh₃ by 1.4 Å, and another search could end elsewhere."]}, "run_times": ["structure search with the learned potential PET-MAD and D3 (138 atoms): 365 s on 16 vCPUs (AMD EPYC).", "r²SCAN+rVV10 potentials and edges of a bulk crystal in our DFT code (18 atoms): 8 s on 16 vCPUs (AMD EPYC).", "HSE06 band edges of a bulk crystal in our DFT code (18 atoms): 20 s on 16 vCPUs (Intel Xeon).", "r²SCAN+rVV10 relaxation of a slab in our DFT code, 5 runs (48 to 138 atoms): 80 to 872 s each on 16 vCPUs (AMD EPYC, Intel Xeon).", "r²SCAN+rVV10 single point of a slab in our DFT code, 2 runs (138 atoms): 356 to 535 s each on 60 vCPUs (Intel Xeon).", "r²SCAN+rVV10 single point of a slab in our DFT code, 3 runs (48 to 90 atoms): 96 to 230 s each on 16 vCPUs (AMD EPYC, Intel Xeon)."]}